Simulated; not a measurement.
{"film": "amorphous In–Ga–Zn oxide (In:Ga:Zn = 2:1:3)", "defect": "an oxygen vacancy", "series": "Oxygen vacancies in amorphous In–Ga–Zn oxide (In:Ga:Zn = 2:1:3), from site to site", "method": "Plane-wave PAW DFT in our DFT code, at the one k-point (¼, ¼, ¼) and at the film's own fixed lattice. r²SCAN found the structures, with the middle of a smooth cutoff at 330 eV in the searches and then at 540 eV. HSE06, DD-PBE0 and HISS are single points at those structures, at 510 eV. DD-PBE0 has 1/ε∞ = 0.26 of exact exchange, by the film's calculated ε∞, and HISS is a double range-separated hybrid. An even number of electrons was relaxed without spin, and then tested for a lower magnetic state in r²SCAN, but in the hybrids only at saddles with a narrow gap. \"HSE06, relaxed\" is no single point, but has each structure converged again in HSE06. At each charge DFT relaxed starting structures about the site, and for a full shell that stayed there a learned potential proposed more. The lowest form at the site was taken, which needn't be the lowest in the cell. Where hops were searched, it then settled, step by step, into any lower minimum that it reaches with its electrons kept, either over less than 0.2 eV or, if that minimum is no hop away, by a way no higher than its lowest hop. Values are for the settled form unless they say otherwise. A vacancy lies at that O site of the perfect film which is left over when all O are matched to those by the least movement, so it can move while trapped electrons stay on some of the same metals. An ionised one often settles at another site, and its main level then includes that move. Annealing, which wasn't done, would let an ionised one find lower sites and the glass close up further about it, and so raise its levels. A hop moves an O or H by over 1.5 Å to another site, or changes what an H is bonded to. It keeps any trapped electrons at every minimum and saddle on its way, and in r²SCAN has a barrier back of at least 0.15 eV. Its barrier is r²SCAN's highest saddle over the start, with no zero-point energy or correction for images. Where it has several, those within 0.1 eV of that one were tested too, and some lower ones, as where its prefactor is large. Its rate adds the waiting time over any of them that lengthens the wait by a quarter or more in some method. An untested one may still be the slowest. A rate is along that one way, and counts no time in any minimum but the start. A hop's end may fall further. A single hop may be undone, so these aren't the activation energies of diffusion. Climbing-image nudged elastic bands (NEBs) ran towards the likeliest neighbouring minima. A saddle was sought at each hump, and any that converged was relaxed down both sides, until saddles, or NEBs with no hump, joined the two ends, or a few rounds had run. The lowest hops found are given, with each sort of end in turn. Rates are from harmonic transition-state theory with quantum modes and no thermal expansion, times Skodje and Truhlar's tunnelling factor for a parabolic barrier. A prefactor is one saddle's rate divided by exp(−barrier/kT), so it includes the zero-point energy, which the barrier leaves out. Every method's rate has r²SCAN's prefactor, in which any other mode within 15 cm⁻¹ of zero counts as 15. The modes are the whole cell's, at the lower cutoff. Structures and charges are r²SCAN's. In, Ga and Zn count as bonded to O within 2.65, 2.35 and 2.5 Å, and to H within 2.45, 2.2 and 2.25. A bond to O is broken or made if it passes that by 0.15 Å on both sides. Coordinates are in Å from the O, the vacant site, the H or the middle of two H.", "film's_making": "The film is modelled by 7 cubic, periodic and stoichiometric cells of 162 atoms, with no surface and no hydrogen of their own. A learned potential cooled each from a melt, at 10 K/ps from 1,900 to 700 K, at no pressure. 3 more of this film's cells were dropped for beginning to crystallise. r²SCAN relaxed the cells to zero pressure, though a cube keeps a shear stress of about 1 GPa, and aged them: it put a vacancy (neutral, and +2) or a proton at each O, or a hydride beside each metal atom, relaxed, undid that and relaxed again, and kept any form that was over 0.04 eV lower with no O–O or metal–metal bond. A wider search can still find lower ones. A sputtered or ALD film isn't made so, and its structure may differ.", "known_errors": "At 34 sites r²SCAN's search was repeated with twice the effort and another seed. Of their 50 lowest barriers, 37 stayed within 0.05 eV. The rest moved by a median of 24%, and three several-fold, mostly as the defect began in another form. At the full cutoff and with opposite finite differences, 12 hops' r²SCAN prefactors moved by 0.08 of a decade (root mean square; 20%), but the harmonic approximation itself wasn't tested. Converged again in cells eight times as large, in r²SCAN at the lower cutoff, 61 barriers moved by 0.10 eV (root mean square; 12% of their mean), and most where the defect rearranges the film widely. Nine more had saddles whose filled level lay over r²SCAN's conduction edge or within 0.3 eV of it, and at least four of those ionised. Even with their electrons kept at the defect, the nine fell by 25% on average (17% in HSE06 at those structures), and two by over 75%. At the same structures, 31 r²SCAN barriers differed in VASP by 0.05 eV (root mean square; 6%). Against the RPA at the same structures, 36 barriers of defects with H were on average 12% lower in r²SCAN, and 7 to 8% in HSE06 and DD-PBE0, while HISS's scattered by 12%. For 24 of bare vacancies, the root mean square difference was 5% in HSE06 and DD-PBE0, 10% in r²SCAN and 14% in HISS. ", "lab_check": "We found no measured barrier or rate that is known to be this defect's, so these values are unchecked. Models of films' anneals and transistors' drift that were built on like calculations have missed their tests against measurements.", "cell": {"atoms": "In24 Ga12 Zn36 O90", "side_Å": 12.76, "film's_density_g/cm³": 6.06}, "site": "cell 7, site 72 (InGaZn), an O that was chosen at random, apart from its cell's others", "charges": [{"charge": "+2", "start": {"vacant_O_site_in_the_perfect_film,_which_isn't_the_chosen_one": {"its_metals_(and_how_many_O_each_has)": "Ga at 1.84 Å (4 O), Zn at 2.00 Å (5 O), Zn at 2.05 Å (4 O), Ga at 2.14 Å (5 O)", "Bader_charge_e": -1.31, "electron's_potential_energy_over_the_mean_at_O_eV": 0.44}}, "search": "22 relaxations at neighbouring places, 104 NEBs and 102 saddles", "hops": [{"hop": "the vacancy moves", "saddles_on_the_way": 4, "film's_change": {"furthest_move": "O by 1.63 Å", "move_over_0.5_Å": "10 O, 6 Zn and 1 Ga", "bonds_broken": "3 In–O, 1 Ga–O and 6 Zn–O", "bonds_made": "1 Ga–O and 6 Zn–O"}, "saddle": {"its_unstable_mode_moves_most": "O", "moving_O's_metals": "Ga at 1.86 Å (4 O), Zn at 1.87 Å (4 O), Zn at 2.14 Å (4 O)", "atoms_within_3.5_Å_of_the_moving_O_xyz": "O 0.00 0.00 0.00; Ga -1.02 0.02 -1.55; Zn 1.56 0.52 0.89; Zn -1.33 -1.54 0.64; O -2.38 -0.07 -0.18; Ga -1.89 1.35 1.07; O -0.82 -1.59 -2.42; O 1.34 -0.07 2.83; O 3.15 0.20 -0.12; Zn 2.72 -1.29 -1.26; Zn -0.49 -0.56 3.20; O -1.61 1.50 -2.46; O -0.75 2.65 1.90; O -0.97 -2.19 2.35; O 1.91 2.42 1.45; O -2.23 0.31 2.59", "imaginary_wavenumber_cm⁻¹": 141}, "end": {"metals_about_the_emptied_site": "GaZn3"}, "end_over_the_start_eV": {"r²SCAN": 0.45, "HSE06": 0.42, "DD-PBE0": 0.4, "HISS": 0.16, "HSE06, relaxed": 0.41}, "barrier_eV": {"r²SCAN": 1.03, "HSE06": 1.01, "DD-PBE0": 1.0, "HISS": 0.84, "HSE06, relaxed": 1.01}, "barrier's_range_across_methods": {"eV": 0.19, "percent_of_their_mean": 19}, "zero-point_change_eV": 0.06, "rates": {"100 °C": {"prefactor_THz": 1.5, "log10_of_the_rate_per_second": {"r²SCAN": -1.7, "HSE06": -1.5, "DD-PBE0": -1.3, "HISS": 0.8, "HSE06, relaxed": -1.5}, "range_in_decades": 2.5}, "250 °C": {"prefactor_THz": 2.2, "log10_of_the_rate_per_second": {"r²SCAN": 2.4, "HSE06": 2.6, "DD-PBE0": 2.7, "HISS": 4.2, "HSE06, relaxed": 2.6}, "range_in_decades": 1.8}, "400 °C": {"prefactor_THz": 2.6, "log10_of_the_rate_per_second": {"r²SCAN": 4.7, "HSE06": 4.9, "DD-PBE0": 4.9, "HISS": 6.1, "HSE06, relaxed": 4.8}, "range_in_decades": 1.4}}}, {"hop": "the vacancy moves", "saddles_on_the_way": 6, "film's_change": {"furthest_move": "O by 1.81 Å", "move_over_0.5_Å": "21 O, 13 Zn, 2 Ga and 2 In", "bonds_broken": "4 In–O, 2 Ga–O and 12 Zn–O", "bonds_made": "3 In–O, 2 Ga–O and 11 Zn–O"}, "saddle": {"its_unstable_mode_moves_most": "O", "moving_O's_metals": "Zn at 1.85 Å (4 O), Zn at 1.85 Å (4 O)", "atoms_within_3.5_Å_of_the_moving_O_xyz": "O 0.00 0.00 0.00; Zn 0.06 0.87 1.63; Zn 1.61 0.18 -0.91; O 1.37 -0.33 2.54; Zn 1.00 -2.10 1.74; O -2.00 -1.35 -1.74; Ga -1.25 -2.66 -0.71; O 1.33 2.05 -1.78; In -0.52 3.06 -1.08; O 0.02 -3.30 0.57; O 3.25 1.00 0.05; O -1.45 1.25 2.85; O -3.28 -0.21 1.05; O 2.36 -0.54 -2.50", "imaginary_wavenumber_cm⁻¹": 120}, "end": {"metals_about_the_emptied_site": "InZn2"}, "end_over_the_start_eV": {"r²SCAN": 0.84, "HSE06": 0.88, "DD-PBE0": 0.89, "HISS": 0.92}, "barrier_eV": {"r²SCAN": 1.22, "HSE06": 1.24, "DD-PBE0": 1.24, "HISS": 1.15, "HSE06, relaxed": 1.24}, "barrier's_range_across_methods": {"eV": 0.09, "percent_of_their_mean": 8}, "zero-point_change_eV": 0.05, "rates": {"100 °C": {"prefactor_THz": 5.7, "log10_of_the_rate_per_second": {"r²SCAN": -3.7, "HSE06": -4.0, "DD-PBE0": -4.0, "HISS": -2.8, "HSE06, relaxed": -4.0}, "range_in_decades": 1.3}, "250 °C": {"prefactor_THz": 8.1, "log10_of_the_rate_per_second": {"r²SCAN": 1.2, "HSE06": 0.9, "DD-PBE0": 1.0, "HISS": 1.8, "HSE06, relaxed": 1.0}, "range_in_decades": 0.9}, "400 °C": {"prefactor_THz": 9.5, "log10_of_the_rate_per_second": {"r²SCAN": 3.8, "HSE06": 3.7, "DD-PBE0": 3.7, "HISS": 4.4, "HSE06, relaxed": 3.7}, "range_in_decades": 0.7}}, "notes": ["At the end, relaxing in HSE06 led to another structure, with a move of 0.9 Å, so that has no value."]}, {"hop": "the vacancy moves", "saddles_on_the_way": 5, "film's_change": {"furthest_move": "O by 1.89 Å", "move_over_0.5_Å": "14 O, 8 Zn and 1 In", "bonds_broken": "3 In–O, 2 Ga–O and 8 Zn–O", "bonds_made": "1 In–O, 1 Ga–O and 8 Zn–O"}, "saddle": {"its_unstable_mode_moves_most": "O", "moving_O's_metals": "Zn at 1.91 Å (4 O), Zn at 1.97 Å (4 O), In at 2.12 Å (5 O)", "atoms_within_3.5_Å_of_the_moving_O_xyz": "O 0.00 0.00 0.00; Zn -0.47 1.67 -0.81; Zn 0.77 -1.71 -0.59; In 0.51 -0.23 2.05; O 0.52 -2.30 1.30; Ga -2.64 -0.79 -0.55; O -1.99 1.97 0.43; O 2.42 -1.16 -1.46; In 3.09 0.63 -0.49; O -0.37 1.81 -2.70; O 1.16 1.67 2.63; O -2.72 -1.63 1.02; O -0.25 -2.72 -1.94; O -1.43 0.11 3.10; Ga -2.26 1.53 2.14; O 0.30 3.46 -0.05", "imaginary_wavenumber_cm⁻¹": 153}, "end": {"metals_about_the_emptied_site": "In2Zn2"}, "end_over_the_start_eV": {"r²SCAN": 0.88, "HSE06": 0.84, "DD-PBE0": 0.83, "HISS": 0.77, "HSE06, relaxed": 0.84}, "barrier_eV": {"r²SCAN": 1.39, "HSE06": 1.38, "DD-PBE0": 1.37, "HISS": 1.31, "HSE06, relaxed": 1.38}, "barrier's_range_across_methods": {"eV": 0.08, "percent_of_their_mean": 6}, "zero-point_change_eV": 0.03, "rates": {"100 °C": {"prefactor_THz": 4.4, "log10_of_the_rate_per_second": {"r²SCAN": -6.2, "HSE06": -5.9, "DD-PBE0": -5.9, "HISS": -5.1, "HSE06, relaxed": -6.0}, "range_in_decades": 1.1}, "250 °C": {"prefactor_THz": 5.7, "log10_of_the_rate_per_second": {"r²SCAN": -0.7, "HSE06": -0.5, "DD-PBE0": -0.5, "HISS": 0.1, "HSE06, relaxed": -0.5}, "range_in_decades": 0.8}, "400 °C": {"prefactor_THz": 6.3, "log10_of_the_rate_per_second": {"r²SCAN": 2.4, "HSE06": 2.5, "DD-PBE0": 2.5, "HISS": 3.0, "HSE06, relaxed": 2.5}, "range_in_decades": 0.6}}}]}, {"charge": "0", "start": {"vacant_O_site_in_the_perfect_film": {"its_metals_(and_how_many_O_each_has)": "Ga at 1.84 Å (4 O), Zn at 2.00 Å (4 O), In at 2.18 Å (6 O)", "Bader_charge_e": -1.3, "electron's_potential_energy_over_the_mean_at_O_eV": -0.04}, "trapped_electrons": {"of_the_highest_filled_level": "Ga with 3 O has 20% (and gains 0.73 e), Zn with 3 O has 14% (and gains 0.37 e)", "closest_of_those_metals": "Ga–Zn at 2.69 Å, against 3.26 in the perfect film"}}, "search": "13 relaxations at neighbouring places, 10 NEBs and 12 saddles", "ionising": "It can give electrons to the conduction band. In r²SCAN the lowest such way found has its top 0.52 eV over the start. That is only an upper bound, and has no rate, since the band lies well over its true edge at this k-point. That way is lower than any hop that was found at this charge, so in r²SCAN it would probably ionise first.", "hops": [{"hop": "the vacancy moves", "saddles_on_the_way": 1, "film's_change": {"furthest_move": "O by 3.11 Å", "move_over_0.5_Å": "1 O", "bonds_broken": "1 In–O and 1 Zn–O", "bonds_made": "1 In–O and 1 Zn–O"}, "saddle": {"its_unstable_mode_moves_most": "O", "moving_O's_metals": "Ga at 1.78 Å (3 O), Zn at 1.96 Å (4 O), In at 2.28 Å (6 O)", "atoms_within_3.5_Å_of_the_moving_O_xyz": "O 0.00 0.00 0.00; Ga 1.64 -0.41 -0.58; Zn -0.74 1.81 0.16; In -1.54 -1.58 0.57; O -2.31 0.56 0.25; O -0.01 1.81 2.10; O 1.10 -1.55 -2.04; In 0.77 -0.18 2.92; Zn -2.58 0.30 -1.63; O -0.79 -1.59 2.59; Zn -0.68 -1.62 -2.73; O -1.50 -2.63 -1.24; O 2.75 0.42 -1.84; Zn 2.63 -1.68 1.27; O 1.92 2.79 0.06; O -1.37 0.19 -3.20", "imaginary_wavenumber_cm⁻¹": 88}, "end": {"trapped_electrons": {"of_the_highest_filled_level": "Ga with 3 O has 18% (and gains 0.70 e), Zn with 3 O has 13% (and gains 0.33 e), In with 5 O has 6% (and gains 0.20 e)", "closest_of_those_metals": "Ga–Zn at 2.47 Å, against 2.95 in the perfect film"}, "metals_about_the_emptied_site": "InGaZn"}, "end_over_the_start_eV": {"r²SCAN": -0.28, "HSE06": -0.25, "DD-PBE0": -0.24, "HISS": -0.21, "HSE06, relaxed": -0.25}, "barrier_eV": {"r²SCAN": 2.17, "HSE06": 2.27, "DD-PBE0": 2.31, "HISS": 2.45, "HSE06, relaxed": 2.27}, "barrier's_range_across_methods": {"eV": 0.27, "percent_of_their_mean": 12}, "zero-point_change_eV": -0.01, "rates": {"100 °C": {"prefactor_THz": 9.0, "log10_of_the_rate_per_second": {"HSE06": -17.8, "DD-PBE0": -18.2, "HISS": -20.1, "HSE06, relaxed": -17.7}, "range_in_decades": 2.4}, "250 °C": {"prefactor_THz": 9.4, "log10_of_the_rate_per_second": {"HSE06": -8.9, "DD-PBE0": -9.2, "HISS": -10.6, "HSE06, relaxed": -8.9}, "range_in_decades": 1.7}, "400 °C": {"prefactor_THz": 9.6, "log10_of_the_rate_per_second": {"HSE06": -4.0, "DD-PBE0": -4.3, "HISS": -5.3, "HSE06, relaxed": -4.0}, "range_in_decades": 1.4}}, "notes": ["At the saddle, in r²SCAN, the highest filled level lies over the conduction edge or within 0.3 eV of it, so in a larger cell the band may take its electrons."]}]}], "note_on_the_runs": "A run of rough relaxations has up to four, with the time of all and the steps of the longest.", "run_times": ["rough r²SCAN relaxations of a search, in our DFT code, 13 runs (161 atoms): 81 to 1,268 s each on 4 vCPUs (AMD EPYC, Intel Xeon).", "rough r²SCAN bands, with their saddles and descents, in our DFT code, 54 runs (161 atoms): 154 to 5,760 s each on 8 vCPUs (AMD EPYC, Intel Xeon).", "rough r²SCAN bands, with their saddles and descents, in our DFT code, 60 runs (161 atoms): 110 to 6,489 s each on 4 vCPUs (AMD EPYC, Intel Xeon).", "r²SCAN saddle search and single point, in our DFT code, 6 runs (161 atoms): 277 to 786 s each on 8 vCPUs (AMD EPYC, Intel Xeon).", "single points in HSE06, DD-PBE0, HISS, with the search for lower states, in our DFT code, 8 runs (161 atoms): 39 to 109 s each on one H100.", "HSE06 saddle search and single point, in our DFT code, 4 runs (161 atoms): 28 to 41 s each on one H100.", "r²SCAN relaxation and single point, in our DFT code, 4 runs (161 atoms): 158 to 383 s each on 8 vCPUs (AMD EPYC, Intel Xeon).", "HSE06 relaxation and single point, in our DFT code, 4 runs (161 atoms): 23 to 27 s each on one H100.", "the whole cell's rough r²SCAN force constants, by finite differences, in our DFT code, 5 runs (161 atoms): 161 to 191 s each on one H100.", "the whole cell's rough r²SCAN force constants, by finite differences, in our DFT code (161 atoms): 2,910 s on 16 vCPUs (AMD EPYC)."]}